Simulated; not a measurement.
{"material": "amorphous Si₇₇Y₁₄Ta₉ oxide", "family": "silicate, aluminate and oxynitride glasses", "design": {"Al": 0, "Mg": 0, "Sr": 0, "La": 0, "Y": 14, "Sc": 0, "Ta": 9, "Ti": 0, "nitrogen": 0}, "nominal_atomic_percent": {"Si": 25.88, "Y": 4.71, "Ta": 3.02, "O": 66.39}, "method": "One small cell of this glass, which a learned potential quenched from the melt. r²SCAN in the DFT code relaxed the atoms without spin, in a cell whose volume the potential had set, and HSE06 was run on the result. A gap lies between a cell's highest filled and lowest empty levels at Γ, so tail and defect states count. The formation energy is from the elements' crystals and O₂ and N₂ molecules, with no correction. The quench is many orders of magnitude faster than any real melt's, and the glass has no hydrogen or pores, so a deposited film may be denser or lighter. This composition may crystallise or unmix when it is really melted.", "check_against_measurements": "None of these values has been checked against measurements.", "atoms_in_the_cell": {"O": 53, "Si": 21, "Ta": 2, "Y": 4}, "shows_crystalline_order": false, "formation_energy_ev_per_atom": -3.021, "r2scan_gap_ev": 4.656, "hse06_gap_ev": 5.861, "relaxation": {"converged": true, "steps": 7, "energy_change_ev": -0.143, "largest_force_left_ev_per_angstrom": 0.054}, "structure_from_the_learned_potential": {"cubic_cell_side_angstrom": 10.638, "positions_angstrom": {"O": [[1.974, 6.4, 9.962], [9.099, 7.167, 9.365], [8.878, 9.958, 1.842], [0.227, 9.975, 4.347], [2.531, 3.894, 9.986], [5.548, 3.966, 4.049], [10.492, 0.465, 7.214], [6.76, 9.17, 4.151], [7.357, 4.93, 5.668], [6.132, 4.126, 9.268], [4.669, 1.982, 8.869], [9.021, 6.666, 4.454], [6.982, 0.654, 10.576], [7.991, 10.624, 6.036], [4.849, 2.017, 2.502], [9.044, 7.267, 1.223], [8.481, 10.553, 8.712], [7.128, 6.032, 10.592], [0.718, 7.29, 7.878], [1.874, 2.211, 7.914], [0.12, 3.781, 8.819], [2.378, 10.302, 7.496], [7.12, 2.067, 8.077], [5.591, 0.739, 4.745], [0.33, 2.569, 0.547], [4.534, 9.591, 9.133], [4.451, 5.701, 10.509], [5.86, 4.142, 1.351], [0.908, 7.153, 2.744], [3.55, 8.295, 5.626], [7.426, 2.537, 2.691], [2.983, 0.666, 3.876], [3.345, 7.401, 7.998], [4.846, 10.099, 2.525], [9.769, 4.154, 5.278], [0.875, 0.487, 9.655], [5.634, 9.59, 6.638], [4.962, 6.003, 5.622], [8.806, 2.323, 10.065], [2.802, 6.086, 4.218], [0.894, 4.51, 3.404], [0.787, 0.507, 1.842], [9.464, 4.778, 0.2], [2.137, 5.006, 7.688], [9.296, 8.664, 7.195], [2.559, 5.313, 1.667], [2.858, 1.32, 0.556], [4.803, 7.563, 3.444], [1.21, 2.351, 5.023], [6.405, 8.409, 1.507], [10.174, 2.212, 3.377], [5.386, 3.614, 6.744], [9.222, 6.009, 7.026]], "Si": [[5.985, 3.208, 2.682], [5.89, 4.983, 10.609], [1.253, 0.707, 8.052], [5.738, 8.745, 2.899], [4.549, 0.756, 3.481], [1.301, 1.202, 0.446], [1.747, 3.684, 8.564], [4.005, 7.009, 4.762], [1.756, 5.837, 2.997], [6.52, 10.194, 5.425], [8.739, 6.219, 0.065], [5.723, 2.964, 8.197], [8.847, 5.498, 5.516], [0.178, 3.421, 4.325], [9.098, 10.256, 7.187], [9.752, 7.262, 7.846], [5.801, 4.618, 5.521], [10.018, 3.429, 10.181], [2.055, 6.522, 8.339], [2.896, 5.311, 0.11], [7.783, 1.281, 9.298]], "Ta": [[1.068, 0.818, 3.779], [3.899, 9.131, 7.431]], "Y": [[4.681, 0.604, 10.488], [7.925, 9.01, 0.249], [8.92, 1.412, 1.78], [9.775, 8.205, 3.157]]}}, "structure_relaxed_by_dft": {"cubic_cell_side_angstrom": 10.638, "positions_angstrom": {"O": [[1.955, 6.378, 9.981], [9.05, 7.119, 9.363], [8.902, 9.979, 1.795], [0.198, 10.005, 4.3], [2.546, 3.89, 9.948], [5.534, 3.991, 4.048], [10.508, 0.435, 7.192], [6.758, 9.166, 4.178], [7.364, 4.954, 5.624], [6.111, 4.089, 9.284], [4.672, 1.949, 8.805], [9.113, 6.652, 4.458], [6.98, 0.685, 10.56], [8.009, 10.616, 6.029], [4.799, 2.009, 2.567], [9.016, 7.275, 1.21], [8.497, 10.582, 8.713], [7.099, 5.99, 0.011], [0.684, 7.314, 7.929], [1.859, 2.253, 7.872], [0.12, 3.821, 8.826], [2.402, 10.352, 7.497], [7.132, 2.077, 8.064], [5.568, 0.727, 4.795], [0.347, 2.607, 0.567], [4.554, 9.562, 9.128], [4.437, 5.696, 10.503], [5.813, 4.067, 1.339], [0.922, 7.111, 2.678], [3.644, 8.314, 5.62], [7.378, 2.511, 2.715], [2.965, 0.599, 3.907], [3.307, 7.45, 8.017], [4.849, 10.091, 2.572], [9.764, 4.119, 5.288], [0.88, 0.551, 9.637], [5.674, 9.608, 6.707], [4.969, 6.014, 5.637], [8.826, 2.326, 10.066], [2.81, 6.117, 4.212], [0.92, 4.506, 3.449], [0.801, 0.487, 1.806], [9.444, 4.771, 0.221], [2.112, 5.054, 7.675], [9.261, 8.652, 7.218], [2.578, 5.256, 1.675], [2.87, 1.365, 0.542], [4.849, 7.516, 3.418], [1.177, 2.301, 5.037], [6.425, 8.449, 1.517], [10.216, 2.226, 3.319], [5.398, 3.626, 6.737], [9.23, 5.986, 7.023]], "Si": [[5.939, 3.187, 2.704], [5.857, 4.945, 10.625], [1.254, 0.745, 8.034], [5.749, 8.749, 2.913], [4.53, 0.731, 3.526], [1.318, 1.24, 0.446], [1.74, 3.724, 8.534], [4.041, 7.013, 4.743], [1.778, 5.814, 2.997], [6.512, 10.18, 5.452], [8.701, 6.203, 0.082], [5.725, 2.956, 8.176], [8.877, 5.483, 5.506], [0.185, 3.397, 4.335], [9.095, 10.251, 7.195], [9.717, 7.239, 7.861], [5.806, 4.636, 5.512], [10.03, 3.438, 10.182], [2.031, 6.552, 8.365], [2.888, 5.293, 0.117], [7.788, 1.303, 9.294]], "Ta": [[1.075, 0.817, 3.736], [3.898, 9.16, 7.431]], "Y": [[4.677, 0.607, 10.455], [7.926, 9.041, 0.24], [8.89, 1.452, 1.777], [9.815, 8.17, 3.124]]}}, "run_times": ["a learned potential's quench at 7 K/ps in LAMMPS, 4 melts to a run, 4 runs (399 to 401 atoms): 3,135 to 3,572 s each on 4 vCPUs (AMD EPYC).", "a learned potential's quench of 6 small cells in LAMMPS (80 atoms): 226 s on 4 vCPUs (AMD EPYC).", "r²SCAN relaxation, 6 runs (78 to 81 atoms): 29 to 68 s each on 16 vCPUs (AMD EPYC, Intel Xeon).", "r²SCAN single point, 6 runs (78 to 81 atoms): 5 to 13 s each on 16 vCPUs (AMD EPYC, Intel Xeon).", "HSE06 single point, 6 runs (78 to 81 atoms): 12 to 39 s each on 16 vCPUs (AMD EPYC, Intel Xeon)."]}